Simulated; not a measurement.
{"material": "P6/mmm TaB₂(10-12) on I-42d CuAlS₂(110)", "family": "metals on semiconductors and insulators", "design": {"substrate": "CuAlS2", "film": "TaB2", "fit": 1}, "method": "One abrupt interface between two stoichiometric slabs in vacuum, at 0 K, with the film strained to the substrate. Indices are on the axes of each space group's standard setting. Each crystal was relaxed beforehand in r²SCAN+rVV10 in VASP. The learned potential PET-MAD ranked its faces and endings, and with D3 chose the arrangement, and but for magnetic metals and some other magnets set the film's thinning and inner displacements and each slab's far face, which DFT holds as they are. r²SCAN+rVV10 in our DFT code (PAW, 480 eV, dipole correction) relaxed up to 6 Å on each side of the interface, and the same atoms of each slab alone, for up to three pairs of endings. The values are those of the pair with the highest work of separation less the cost of its two cuts, which is the potential's less what the bare slabs gain in DFT. Band edges are those of the unstrained bulk crystals in HSE06, plus any spin–orbit shift from r²SCAN in VASP, lined up by the atoms' potentials in each slab's middle, and followed to the interface along any field there.", "check_against_measurements": {"summary": "The barriers were compared with published measurements on 249 pairs, whatever face was measured and with a pair's two barriers related by its measured gap, and were 0.45 eV off for electrons and 0.53 for holes (root mean square), with the largest misses on wide gaps. Their differences between two substrates under one metal beat predicting none, though for electrons only narrowly without the gaps of over 5 eV, but those between two metals on one substrate didn't: they were 0.44 eV off against 0.38, though 70% of those measured at 0.2 eV or more had the right sign. The works were compared with those of 62 pairs, mostly from liquid drops on ceramics or glass and then raised by 28% (the median by which the solid metals' calculated surface energies exceed their liquids' measured surface tensions), and were 0.76 J/m² too high on average, most of all on nitrides, SiC and diamond, and their differences were worse than predicting none (1.04 against 0.54 J/m²). The dipole is unchecked. Where two metals' barriers were calculated to differ by 0.65 eV or more, the measured difference was typically a third of that, so a ranking of metals is the calculation's, and may not hold in real contacts. The 25 electron barriers that were calculated at 0.6 eV or less, with 1.5 eV or more for holes, were 0.5 eV too low on average. About a fifth of the library was added after this comparison: most of its magnets, ordered alloys and semimetals, every crystal of over 24 atoms, and those with Pr, Nd or a noble gas. Eleven electron barriers with those metals, seven of them Cr's, were then 0.77 eV off, or 0.43 without Cr on BN, which was 2.2 eV too low. Three more were stopped unfinished.", "properties": {"electron barrier": {"bar": "missed, with an error in a change of substrate of 0.63 eV, against a bar of 0.40 and 1.31 for predicting no change", "least_change_taken_as_resolved": "0.65 eV"}, "hole barrier": {"bar": "missed, with an error in a change of substrate of 0.80 eV, against a bar of 0.40 and 1.71 for predicting no change", "least_change_taken_as_resolved": "0.8 eV"}}, "failed": {"a barrier's change between two metals on one substrate": "an error of 0.44 eV, against a bar of 0.40 and 0.38 for predicting no change", "work of separation": "an error in a change of 1.04 J/m², against a bar of 0.45 and 0.54 for predicting no change"}}, "known_limit": "Against measurements of liquid metals on crystals with a gap, this method's works of separation did worse than predicting no change. They are those of ideal, clean faces, and can be many times the measured ones, above all on diamond, SiC and nitrides. Our DFT code often warns that a k-mesh, which is shifted off Γ, lacks the crystal's symmetry. For 107 bulk crystals with that warning, the HSE06 gaps were within 0.1 eV of VASP's. Its effect on the slabs is untested.", "warnings": ["Nothing tests how far the two crystals would react in time, or whether this interface could be grown. Other faces, endings or oxygen contents can give very different values."], "caution": "Some of these results are doubtful; see the notes after them.", "substrate": {"formula": "CuAlS2", "space_group": "I-42d", "lattice_lengths_A": [5.277, 5.277, 10.446], "face": "(110)", "cells_in_the_ending": 1, "outer_planes_before_relaxing": "CuAlS₂, CuAlS₂ at 1.9 Å", "on_the_relaxed_bare_face": "each element's outermost atom lies at a depth of 0.0 Å for S, 0.9 Å for Cu and 0.9 Å for Al", "hse06_gap_eV": 3.14, "r2scan_rvv10_gap_without_spin_orbit_coupling_eV": 2.24, "spin_orbit_coupling_included": true, "bare_ionisation_energy_eV": 6.41, "bare_electron_affinity_eV": 3.28}, "film": {"formula": "TaB2", "space_group": "P6/mmm", "lattice_lengths_A": [3.082, 3.082, 3.31], "face": "(10-12)", "cells_in_the_ending": 1, "outer_planes_before_relaxing": "Ta, B at 0.5 Å, B at 0.9 Å, Ta at 1.4 Å", "on_the_relaxed_bare_face": "each element's outermost atom lies at a depth of 0.0 Å for B and 0.0 Å for Ta", "note": "The lattice lengths are the unstrained crystal's, and the bare levels the strained film's.", "bare_work_function_eV": 4.21}, "fit": "6 cells of TaB₂(10-12) on 3 of CuAlS₂(110), with [10-1-1] along [1-11], in 116.9 Å² and 264 atoms; the film is strained by +2.3% and −1.5% in the plane and +0.2% along its normal", "values": {"electron_barrier_eV": 1.46, "hole_barrier_eV": 1.68, "work_of_separation_J_per_m2": 1.85, "shortest_distance_across_A": 2.06, "interface_dipole_eV": -0.53}, "standard_errors": {}, "definitions": {"electron_barrier_eV": "The substrate's conduction edge less the Fermi level.", "hole_barrier_eV": "The Fermi level less the substrate's valence edge.", "work_of_separation_J_per_m2": "The energy to part the interface into two relaxed slabs, with the film still strained.", "shortest_distance_across_A": "The shortest distance between an atom of the substrate and one of the film.", "interface_dipole_eV": "How far joining raises the film's levels against the substrate's, from where a common vacuum level puts them."}, "search": ["the learned potential PET-MAD, with D3's dispersion, relaxed 32 placings of 2 pairs of endings, and has a work of separation of 2.03 J/m² for this one", "CuAlS₂ ends, before relaxing and in one cell of its face, in CuAlS₂, CuAlS₂ at 1.9 Å", "TaB₂ ends, before relaxing and in one cell of its face, in Ta, B at 0.5 Å, B at 0.9 Å, Ta at 1.4 Å"], "other_endings": ["in the same DFT with TaB₂ ending in B, B at 0.5 Å, Ta at 0.9 Å, B at 1.4 Å, which ranks 0.86 J/m² behind: electron barrier 1.27 eV, hole barrier 1.86 eV, dipole +0.41 eV and work of separation 1.02 J/m², with a bare work function of 4.96 eV for TaB₂ and B–S nearest across (its joined cell's furthest atom, of Al, moved 1.02 Å; less sure, for the start of a reaction or of mixing)"], "bonding": "shortest distance across 2.06 Å (B–Cu, the film's atom first); contacts within 1.17 times their covalent radii and 0.7 Å of both atoms' shortest: B–Cu 3.4 per nm² at 2.06–2.25 Å, B–Al 2.6 per nm² at 2.17–2.31 Å, Ta–S 11.1 per nm² at 2.42–2.77 Å, Ta–Cu 3.4 per nm² at 2.65–2.79 Å, Ta–Al 2.6 per nm² at 2.72–2.82 Å", "structure": {"cell_A": [[6.419, 0.0, 0.0], [0.177, 18.218, 0.0], [0.0, 0.0, 43.2]], "symbols": "S Cu Al S S Cu Al S S Cu Al S S Cu Al S S Cu Al S S Cu Al S S Cu Al S S Cu Al S S Cu Al S S Cu Al S S Cu Al S S Cu Al S S Cu Al S S Cu Al S S Cu Al S S Cu Al S S Cu Al S S Cu Al S S Cu Al S S Cu Al S S Cu Al S S Cu Al S S Cu Al S S Cu Al S S Cu Al S S Cu Al S S Cu Al S S Cu Al S S Cu Al S S Cu Al S B B Ta B B Ta B B Ta B B Ta B B Ta B B Ta B B Ta B B Ta B B Ta B B Ta B B Ta B B Ta B B Ta B B Ta B B Ta B B Ta B B Ta B B Ta B B Ta B B Ta B B Ta B B Ta B B Ta B B Ta B B Ta B B Ta B B Ta B B Ta B B Ta B B Ta B B Ta B B Ta B B Ta B B Ta B B Ta B B Ta B B Ta B B Ta B B Ta B B Ta B B Ta B B Ta B B Ta B B Ta B B Ta B B Ta B B Ta B B Ta", "substrate_atoms": 120, "positions_from_the_learned_potential_A": [[5.42, 5.33, 6.9], [2.86, 0.17, 7.81], [5.09, 3.42, 7.82], [3.22, 2.35, 7.27], [0.04, 2.18, 9.08], [0.37, 17.98, 8.92], [2.13, 3.02, 9.1], [2.25, 5.28, 9.17], [3.21, 2.27, 10.97], [5.38, 3.02, 10.93], [3.23, 0.01, 10.97], [5.44, 5.32, 11.0], [2.21, 5.33, 12.82], [2.17, 3.04, 12.84], [6.42, 0.0, 12.84], [6.43, 2.26, 12.87], [5.39, 5.29, 14.68], [3.21, 0.0, 14.71], [5.38, 3.04, 14.71], [3.25, 2.3, 14.73], [0.04, 2.3, 16.55], [6.42, 0.0, 16.57], [2.17, 3.04, 16.57], [2.18, 5.29, 16.6], [3.22, 2.26, 18.41], [5.38, 3.04, 18.44], [3.21, 0.0, 18.44], [5.42, 5.33, 18.46], [2.29, 5.24, 20.21], [2.18, 2.93, 20.39], [0.0, 0.04, 20.34], [6.39, 2.3, 20.35], [5.57, 5.39, 21.89], [3.21, 0.07, 22.51], [5.18, 3.13, 22.08], [3.1, 2.39, 22.45], [6.29, 2.47, 23.92], [1.76, 17.59, 24.66], [2.14, 2.53, 24.62], [4.14, 5.33, 24.8], [3.34, 11.4, 6.9], [0.78, 6.25, 7.81], [3.01, 9.49, 7.82], [1.14, 8.42, 7.27], [4.37, 8.26, 9.08], [4.53, 5.83, 8.92], [6.47, 9.09, 9.1], [0.17, 11.36, 9.17], [1.13, 8.34, 10.97], [3.3, 9.09, 10.93], [1.15, 6.08, 10.97], [3.36, 11.4, 11.0], [0.12, 11.41, 12.82], [6.51, 9.11, 12.84], [4.34, 6.07, 12.84], [4.35, 8.33, 12.87], [3.31, 11.37, 14.68], [1.13, 6.07, 14.71], [3.3, 9.11, 14.71], [1.17, 8.37, 14.73], [4.37, 8.37, 16.55], [4.34, 6.07, 16.57], [6.51, 9.11, 16.57], [6.52, 11.37, 16.6], [1.14, 8.33, 18.41], [3.3, 9.11, 18.44], [1.13, 6.07, 18.44], [3.33, 11.41, 18.46], [0.13, 11.29, 20.23], [0.25, 8.93, 20.48], [4.33, 6.19, 20.21], [4.36, 8.43, 20.39], [3.19, 11.31, 22.25], [1.18, 6.52, 21.59], [3.19, 9.01, 22.27], [1.09, 8.45, 22.55], [4.26, 8.69, 24.53], [4.72, 6.9, 23.28], [1.94, 11.33, 24.55], [6.22, 11.65, 23.92], [1.26, 17.47, 6.9], [5.12, 12.32, 7.81], [0.93, 15.57, 7.82], [5.48, 14.5, 7.27], [2.29, 14.33, 9.08], [2.45, 11.91, 8.92], [4.39, 15.16, 9.1], [4.51, 17.43, 9.17], [5.47, 14.41, 10.97], [1.22, 15.17, 10.93], [5.49, 12.16, 10.97], [1.27, 17.47, 11.0], [4.46, 17.48, 12.82], [4.43, 15.18, 12.84], [2.26, 12.15, 12.84], [2.27, 14.4, 12.87], [1.22, 17.44, 14.68], [5.47, 12.15, 14.71], [1.22, 15.18, 14.71], [5.5, 14.44, 14.73], [2.29, 14.44, 16.55], [2.26, 12.15, 16.57], [4.43, 15.18, 16.57], [4.43, 17.44, 16.6], [5.47, 14.4, 18.41], [1.22, 15.18, 18.44], [5.47, 12.15, 18.44], [1.25, 17.48, 18.46], [4.42, 17.61, 20.41], [4.43, 15.37, 20.18], [2.24, 12.1, 20.31], [2.39, 14.35, 20.16], [1.24, 17.47, 22.21], [5.3, 12.14, 21.93], [1.33, 15.22, 21.91], [5.67, 14.42, 21.83], [2.63, 14.84, 23.63], [3.31, 13.2, 24.97], [4.87, 14.77, 23.87], [4.42, 17.65, 24.59], [3.84, 16.12, 36.3], [4.63, 14.6, 36.04], [2.32, 14.61, 35.47], [6.23, 14.61, 35.25], [0.55, 13.09, 34.8], [4.62, 16.13, 34.12], [2.14, 16.13, 33.69], [2.93, 14.61, 33.22], [0.51, 14.61, 32.8], [4.51, 14.61, 32.29], [5.28, 13.09, 31.83], [2.86, 16.13, 31.38], [0.42, 16.13, 30.92], [1.17, 14.62, 30.46], [5.15, 14.62, 29.97], [2.72, 14.62, 29.51], [3.48, 13.09, 29.04], [1.09, 16.15, 28.59], [5.09, 16.14, 28.12], [5.86, 14.63, 27.68], [3.42, 14.63, 27.27], [1.07, 14.61, 26.6], [1.72, 13.06, 26.28], [5.83, 13.11, 25.91], [3.7, 0.94, 36.3], [4.65, 17.64, 36.04], [2.35, 17.65, 35.47], [6.26, 17.65, 35.25], [0.58, 16.13, 34.8], [4.48, 0.94, 34.12], [1.99, 0.95, 33.69], [2.96, 17.65, 33.22], [0.54, 17.65, 32.8], [4.54, 17.65, 32.29], [5.3, 16.13, 31.83], [2.71, 0.95, 31.38], [0.28, 0.95, 30.91], [1.21, 17.65, 30.45], [5.19, 17.65, 29.97], [2.76, 17.66, 29.49], [3.52, 16.15, 29.04], [0.94, 0.94, 28.57], [4.93, 0.95, 28.1], [5.89, 17.66, 27.68], [3.47, 17.64, 27.12], [1.08, 17.66, 26.65], [1.8, 16.12, 26.31], [5.89, 16.15, 25.94], [3.73, 3.98, 36.3], [4.51, 2.46, 36.04], [2.21, 2.46, 35.47], [6.11, 2.46, 35.25], [0.44, 0.95, 34.8], [4.51, 3.98, 34.12], [2.02, 3.98, 33.69], [2.81, 2.47, 33.22], [0.39, 2.47, 32.8], [4.39, 2.47, 32.29], [5.16, 0.95, 31.83], [2.74, 3.99, 31.38], [0.3, 3.99, 30.91], [1.06, 2.47, 30.44], [5.03, 2.47, 29.96], [2.6, 2.47, 29.49], [3.37, 0.94, 29.02], [0.96, 3.99, 28.57], [4.95, 3.99, 28.1], [5.73, 2.46, 27.68], [3.29, 2.46, 27.21], [0.93, 2.45, 26.75], [1.66, 0.97, 26.22], [5.73, 0.98, 25.88], [3.76, 7.01, 36.3], [4.54, 5.5, 36.04], [2.24, 5.5, 35.47], [6.14, 5.5, 35.25], [0.47, 3.98, 34.8], [4.54, 7.02, 34.12], [2.05, 7.02, 33.69], [2.84, 5.5, 33.22], [0.42, 5.5, 32.8], [4.42, 5.5, 32.29], [5.19, 3.98, 31.83], [2.77, 7.02, 31.38], [0.33, 7.02, 30.91], [1.08, 5.51, 30.45], [5.06, 5.51, 29.95], [2.62, 5.51, 29.49], [3.39, 3.99, 29.03], [0.98, 7.02, 28.56], [4.99, 7.02, 28.08], [5.76, 5.5, 27.67], [3.33, 5.51, 27.14], [0.99, 5.49, 26.49], [1.68, 3.94, 26.27], [5.77, 3.94, 25.92], [3.79, 10.05, 36.3], [4.57, 8.53, 36.04], [2.27, 8.54, 35.47], [6.17, 8.54, 35.25], [0.5, 7.02, 34.8], [4.56, 10.05, 34.12], [2.08, 10.06, 33.69], [2.87, 8.54, 33.22], [0.45, 8.54, 32.8], [4.45, 8.54, 32.29], [5.22, 7.02, 31.83], [2.8, 10.06, 31.38], [0.36, 10.05, 30.91], [1.12, 8.53, 30.44], [5.09, 8.54, 29.95], [2.66, 8.54, 29.47], [3.41, 7.03, 29.01], [1.01, 10.04, 28.57], [5.01, 10.06, 28.08], [5.78, 8.54, 27.64], [3.35, 8.54, 27.11], [0.98, 8.55, 26.52], [1.67, 7.02, 26.3], [5.74, 7.01, 25.9], [3.82, 13.09, 36.3], [4.6, 11.57, 36.04], [2.3, 11.57, 35.47], [6.2, 11.57, 35.25], [0.53, 10.06, 34.8], [4.59, 13.09, 34.12], [2.11, 13.09, 33.69], [2.9, 11.57, 33.22], [0.48, 11.58, 32.8], [4.48, 11.58, 32.29], [5.25, 10.06, 31.83], [2.83, 13.09, 31.38], [0.39, 13.09, 30.92], [1.14, 11.57, 30.44], [5.12, 11.57, 29.96], [2.69, 11.57, 29.48], [3.45, 10.05, 29.01], [1.05, 13.11, 28.6], [5.05, 13.1, 28.12], [5.81, 11.58, 27.67], [3.39, 11.6, 27.14], [0.98, 11.58, 26.79], [1.71, 10.08, 26.27], [5.81, 10.11, 25.86]], "relaxed_positions_A": [[5.42, 5.33, 6.9], [2.86, 0.17, 7.81], [5.09, 3.42, 7.82], [3.22, 2.35, 7.27], [0.04, 2.18, 9.08], [0.37, 17.98, 8.92], [2.13, 3.02, 9.1], [2.25, 5.28, 9.17], [3.21, 2.27, 10.97], [5.38, 3.02, 10.93], [3.23, 0.01, 10.97], [5.44, 5.32, 11.0], [2.21, 5.33, 12.82], [2.17, 3.04, 12.84], [6.42, 0.0, 12.84], [6.43, 2.26, 12.87], [5.39, 5.29, 14.68], [3.21, 0.0, 14.71], [5.38, 3.04, 14.71], [3.25, 2.3, 14.73], [0.04, 2.3, 16.55], [6.42, 0.0, 16.57], [2.17, 3.04, 16.57], [2.18, 5.29, 16.6], [3.22, 2.26, 18.41], [5.38, 3.04, 18.44], [3.21, 0.0, 18.44], [5.42, 5.33, 18.46], [2.28, 5.27, 20.22], [2.17, 2.95, 20.39], [0.0, 0.03, 20.35], [6.39, 2.3, 20.35], [5.53, 5.4, 21.92], [3.16, 0.06, 22.51], [5.23, 3.13, 22.11], [3.13, 2.39, 22.43], [6.36, 2.5, 23.93], [1.81, 17.67, 24.7], [2.22, 2.43, 24.63], [4.11, 5.31, 24.86], [3.34, 11.4, 6.9], [0.78, 6.25, 7.81], [3.01, 9.49, 7.82], [1.14, 8.42, 7.27], [4.37, 8.26, 9.08], [4.53, 5.83, 8.92], [6.47, 9.09, 9.1], [0.17, 11.36, 9.17], [1.13, 8.34, 10.97], [3.3, 9.09, 10.93], [1.15, 6.08, 10.97], [3.36, 11.4, 11.0], [0.12, 11.41, 12.82], [6.51, 9.11, 12.84], [4.34, 6.07, 12.84], [4.35, 8.33, 12.87], [3.31, 11.37, 14.68], [1.13, 6.07, 14.71], [3.3, 9.11, 14.71], [1.17, 8.37, 14.73], [4.37, 8.37, 16.55], [4.34, 6.07, 16.57], [6.51, 9.11, 16.57], [6.52, 11.37, 16.6], [1.14, 8.33, 18.41], [3.3, 9.11, 18.44], [1.13, 6.07, 18.44], [3.33, 11.41, 18.46], [0.14, 11.28, 20.22], [0.26, 8.94, 20.51], [4.33, 6.19, 20.21], [4.38, 8.42, 20.36], [3.21, 11.29, 22.25], [1.15, 6.5, 21.64], [3.23, 8.98, 22.26], [1.12, 8.45, 22.57], [4.26, 8.69, 24.57], [4.68, 6.89, 23.36], [1.97, 11.36, 24.54], [6.24, 11.64, 23.92], [1.26, 17.47, 6.9], [5.12, 12.32, 7.81], [0.93, 15.57, 7.82], [5.48, 14.5, 7.27], [2.29, 14.33, 9.08], [2.45, 11.91, 8.92], [4.39, 15.16, 9.1], [4.51, 17.43, 9.17], [5.47, 14.41, 10.97], [1.22, 15.17, 10.93], [5.49, 12.16, 10.97], [1.27, 17.47, 11.0], [4.46, 17.48, 12.82], [4.43, 15.18, 12.84], [2.26, 12.15, 12.84], [2.27, 14.4, 12.87], [1.22, 17.44, 14.68], [5.47, 12.15, 14.71], [1.22, 15.18, 14.71], [5.5, 14.44, 14.73], [2.29, 14.44, 16.55], [2.26, 12.15, 16.57], [4.43, 15.18, 16.57], [4.43, 17.44, 16.6], [5.47, 14.4, 18.41], [1.22, 15.18, 18.44], [5.47, 12.15, 18.44], [1.25, 17.48, 18.46], [4.42, 17.6, 20.39], [4.42, 15.36, 20.2], [2.24, 12.1, 20.32], [2.37, 14.35, 20.17], [1.19, 17.46, 22.23], [5.32, 12.12, 21.91], [1.32, 15.21, 21.94], [5.65, 14.4, 21.84], [2.61, 14.78, 23.66], [3.34, 13.18, 25.04], [4.84, 14.77, 23.89], [4.4, 17.69, 24.62], [3.82, 16.13, 36.33], [4.6, 14.61, 36.07], [2.3, 14.62, 35.5], [6.21, 14.62, 35.28], [0.53, 13.1, 34.83], [4.6, 16.13, 34.15], [2.12, 16.14, 33.71], [2.91, 14.62, 33.25], [0.48, 14.62, 32.82], [4.49, 14.62, 32.32], [5.25, 13.1, 31.86], [2.84, 16.14, 31.41], [0.41, 16.14, 30.94], [1.16, 14.62, 30.49], [5.14, 14.62, 30.0], [2.72, 14.62, 29.54], [3.48, 13.1, 29.06], [1.09, 16.15, 28.64], [5.09, 16.15, 28.11], [5.85, 14.63, 27.68], [3.4, 14.63, 27.31], [1.07, 14.62, 26.6], [1.73, 13.08, 26.31], [5.84, 13.11, 25.93], [3.68, 0.95, 36.33], [4.63, 17.65, 36.07], [2.33, 17.65, 35.5], [6.24, 17.65, 35.28], [0.56, 16.14, 34.83], [4.46, 0.95, 34.15], [1.97, 0.95, 33.71], [2.94, 17.65, 33.25], [0.51, 17.66, 32.82], [4.52, 17.66, 32.32], [5.28, 16.14, 31.86], [2.69, 0.96, 31.41], [0.27, 0.96, 30.94], [1.2, 17.66, 30.49], [5.16, 17.66, 30.0], [2.75, 17.66, 29.53], [3.51, 16.15, 29.06], [0.94, 0.95, 28.62], [4.93, 0.95, 28.11], [5.89, 17.66, 27.71], [3.46, 17.64, 27.17], [1.08, 17.66, 26.68], [1.8, 16.13, 26.33], [5.92, 16.17, 25.95], [3.71, 3.99, 36.33], [4.49, 2.47, 36.07], [2.19, 2.47, 35.5], [6.09, 2.47, 35.28], [0.42, 0.95, 34.83], [4.48, 3.99, 34.15], [2.0, 3.99, 33.71], [2.79, 2.47, 33.25], [0.37, 2.47, 32.82], [4.37, 2.47, 32.32], [5.14, 0.96, 31.86], [2.72, 3.99, 31.41], [0.29, 3.99, 30.95], [1.04, 2.48, 30.46], [5.02, 2.47, 29.99], [2.61, 2.47, 29.52], [3.36, 0.95, 29.03], [0.96, 4.0, 28.62], [4.95, 4.0, 28.12], [5.73, 2.47, 27.69], [3.29, 2.46, 27.24], [0.92, 2.46, 26.79], [1.65, 0.97, 26.26], [5.73, 0.98, 25.91], [3.74, 7.02, 36.33], [4.52, 5.5, 36.07], [2.22, 5.51, 35.5], [6.12, 5.51, 35.28], [0.45, 3.99, 34.83], [4.51, 7.03, 34.15], [2.03, 7.03, 33.71], [2.82, 5.51, 33.25], [0.4, 5.51, 32.82], [4.4, 5.51, 32.32], [5.17, 3.99, 31.86], [2.75, 7.03, 31.41], [0.31, 7.03, 30.94], [1.07, 5.51, 30.48], [5.04, 5.51, 29.99], [2.61, 5.51, 29.53], [3.38, 4.0, 29.05], [0.99, 7.02, 28.61], [4.99, 7.03, 28.09], [5.75, 5.51, 27.71], [3.3, 5.51, 27.19], [1.07, 5.5, 26.28], [1.69, 3.93, 26.3], [5.8, 3.96, 25.96], [3.76, 10.06, 36.33], [4.55, 8.54, 36.07], [2.24, 8.55, 35.5], [6.15, 8.55, 35.28], [0.47, 7.03, 34.83], [4.54, 10.06, 34.15], [2.06, 10.06, 33.71], [2.85, 8.55, 33.25], [0.43, 8.55, 32.82], [4.43, 8.55, 32.32], [5.2, 7.03, 31.86], [2.78, 10.07, 31.41], [0.35, 10.06, 30.94], [1.1, 8.54, 30.47], [5.07, 8.54, 29.98], [2.65, 8.54, 29.51], [3.4, 7.03, 29.03], [1.02, 10.06, 28.61], [5.01, 10.06, 28.08], [5.78, 8.54, 27.66], [3.32, 8.55, 27.18], [1.0, 8.55, 26.51], [1.68, 7.03, 26.32], [5.78, 6.99, 25.93], [3.79, 13.09, 36.33], [4.57, 11.58, 36.07], [2.27, 11.58, 35.5], [6.18, 11.58, 35.28], [0.5, 10.06, 34.83], [4.57, 13.1, 34.15], [2.09, 13.1, 33.71], [2.88, 11.58, 33.25], [0.46, 11.58, 32.82], [4.46, 11.58, 32.32], [5.22, 10.06, 31.86], [2.81, 13.1, 31.41], [0.38, 13.1, 30.94], [1.14, 11.58, 30.47], [5.1, 11.57, 29.98], [2.7, 11.58, 29.51], [3.44, 10.05, 29.03], [1.04, 13.11, 28.64], [5.05, 13.11, 28.12], [5.8, 11.58, 27.68], [3.38, 11.6, 27.18], [0.98, 11.6, 26.81], [1.7, 10.09, 26.28], [5.84, 10.11, 25.88]], "largest_force_eV_per_A": 0.078}, "notes_on_the_results": {"warnings": ["The joined cell has rearranged, moving an atom of Al in CuAlS₂ by 3.0 Å, and another search could end elsewhere.", "The crystals have begun to react or mix, and the values include that. These atoms have lost at least half of their shortest bonds to their own crystal, and are bonded to the other: 1 S of CuAlS₂ (from Al to Ta) and 1 Cu of CuAlS₂ (from S to B)."]}, "run_times": ["structure search with the learned potential PET-MAD and D3 (264 atoms): 490 s on 16 vCPUs (Intel Xeon).", "r²SCAN+rVV10 potentials and edges of a bulk crystal in our DFT code (8 atoms): 6 s on 16 vCPUs (AMD EPYC).", "HSE06 band edges of a bulk crystal in our DFT code (8 atoms): 15 s on 16 vCPUs (AMD EPYC).", "r²SCAN+rVV10 relaxation of a slab in our DFT code, 5 runs (120 to 264 atoms): 200 to 1,507 s each on 16 vCPUs (AMD EPYC, Intel Xeon).", "r²SCAN+rVV10 single point of a slab in our DFT code, 2 runs (264 atoms): 258 to 259 s each on 60 vCPUs (AMD EPYC).", "r²SCAN+rVV10 single point of a slab in our DFT code, 3 runs (120 to 144 atoms): 60 to 123 s each on 16 vCPUs (AMD EPYC)."]}